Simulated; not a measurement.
{"formula": "Cs3ReF8", "space_group": "P6_3mc", "property": "orbital make-up of the electronic states", "method": {"name": "r²SCAN, with Löwdin's projections of the states", "program": "our DFT code", "known_error": "In our tests on 61 crystals, our DFT code and VASP agreed within 0.05 eV on a centre and 1 point on a share nine times in ten, but another choice of orbitals often changes a share by 10 to 60% of itself, and typically moves a centre by 0.1 eV, or by 0.3 for an early metal's d and 0.7 for a metal's p."}, "notes": ["Our DFT code projects the states on free atoms' orbitals, made orthogonal by Löwdin's method, and our own script averages over energy, so counts and shares are approximate.", "A shell's centre is the mean energy of the middle 80% of its filled states, over all its element's atoms, and its marks are the means around their 10% and 90% points. Its count includes its share of the bonds, so a formally empty shell has one too.", "What a shell has below the lowest energy that is counted, as in the 2s bands of N, O and F, is left out, so its count can be short.", "Energies are from the valence-band top, and states are counted down to −12 eV, or −17 for Cs 5p. A shell may have gaps between its marks, so its centre is a mean and needn't be a level. Weight in a distant band can pull a mark far out, and the centre too.", "The shares of the highest filled and the lowest empty state are means over any states that are degenerate with them. Those within 0.3 eV can differ, since a flatter band nearby can outweigh that state.", "The rest of the states lies in shells that aren't named, such as most elements' outer s, or in no orbital, as between the atoms. Most metals' empty p shells aren't projected on, so their neighbours' counts and shares take in part of that weight.", "The empty d shell of Cs isn't projected on, so the other atoms' shares take in part of that weight.", "These states are calculated without spin–orbit coupling, which would split Cs 5p and Re 5d.", "The remaining notes are on the crystal's structure and ground state.", "With spin–orbit coupling a gap in r²SCAN is usually too narrow, so it needn't be nearer the real one than the gap without.", "The magnetic orders were compared without spin–orbit coupling, which is strong on Re, and can change which is lowest.", "r²SCAN can choose the wrong magnetic order, or give one to a crystal that really has none."], "caution": "The crystal's structure or ground state is in some doubt; see the notes after the results.", "values": {"filled_shells": {"Cs 5p": {"electrons_per_atom": 5.9, "centre_eV": -6.76, "lower_mark_eV": -7.4, "upper_mark_eV": -5.6}, "Re 5d": {"electrons_per_atom": 4.0, "centre_eV": -4.82, "lower_mark_eV": -7.3, "upper_mark_eV": 0.0}, "F 2p": {"electrons_per_atom": 5.6, "centre_eV": -4.31, "lower_mark_eV": -6.9, "upper_mark_eV": -1.8}}, "shares_within_0.3_eV_of_the_valence_band_top_percent": {"Re 5d": 63, "F 2p": 34, "the rest": 3}, "shares_within_0.3_eV_of_the_conduction_band_bottom_percent": {"Re 5d": 75, "F 2p": 22, "the rest": 3}, "shares_of_the_highest_filled_state_percent": {"Re 5d": 62, "F 2p": 35, "the rest": 3}, "shares_of_the_lowest_empty_state_percent": {"Re 5d": 76, "F 2p": 21, "the rest": 4}, "other_spins_edge_below_the_valence_band_top_eV": 1.31, "other_spins_edge_above_the_conduction_band_bottom_eV": 0.33, "top_and_bottom_have_opposite_spins": true}, "structure": {"cell": {"a": 8.937, "c": 6.953}, "sites": [["Cs", "6c", 0.1584, 0.8416, 0], ["Re", "2b", "1/3", "2/3", 0.4933], ["F", "2a", 0, 0, 0.2539], ["F", "2b", "1/3", "2/3", 0.773], ["F", "6c", 0.2115, 0.7885, 0.5724], ["F", "6c", 0.4301, 0.5699, 0.3167]], "relaxed_in": "r²SCAN", "starting_structure": "a guess, made by putting other elements into another crystal's structure, and relaxing or resizing it with learned potentials"}, "ground_state": {"method": "r²SCAN", "program": "our DFT code", "energy_above_hull_meV_per_atom": 0, "magnetic_order": "ferromagnetic", "kind_of_order_is_decided_in_this_method": false}, "notes_on_the_results": {"notes": ["The highest energy at which Cs 5p holds most of the states is −6.04 eV, with no empty range between that and the next filled states.", "The remaining notes are on the crystal's structure and ground state.", "The magnetic order is undecided, since the lowest states are too close to rank with confidence.", "Without a U, the gap in r²SCAN of a compound with moments on an open d shell can be several times too narrow."]}, "run_times": {"this_property": ["Our DFT code, r²SCAN single point with density of states (24 atoms, 4×4×4 k-mesh, 392-point k-mesh for the density of states, spin-polarised): 2.4 min on 16 vCPUs (Intel Xeon)."]}}